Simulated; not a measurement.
{"reaction": "Ni(CO)3 + NH3 → NiH(NH2)(CO)3", "what": "Oxidative addition in the gas: the metal inserts into the N–H bond of NH3.", "about": "One reaction of two uncharged molecules in the gas. The first is a precursor for atomic layer or chemical vapour deposition, a fragment of one or the product of its earlier exchanges, and the other a co-reactant, etchant, by-product or radical that it may meet. Such reactions run where doses overlap, and are only analogues of those on a surface. The reaction was listed by rule, so the same pair may react faster in another way, and its molecules may never have been made. Each is taken as a monomer, though some, such as BH3 and many of Al's, dimerise. Formulas show which atoms are joined, and no multiple bonds.", "method": {"program": "PySCF 2.15.1, in Gaussian basis sets with density fitting. Elements beyond Kr have scalar-relativistic core potentials, and lighter ones no relativity.", "search": "The learned potential OrbMol-v2 searched each molecule's shapes, conformers and spins. It sought the path from random guesses with the bonds half made, and by drawing the free molecules together, and followed each saddle down on both sides. Isomers of one complex are taken to interconvert freely.", "structures": "The lowest few forms of each molecule and the lowest path's saddles were relaxed in ωB97X-D3(BJ), in def2-TZVP with def2-SVP on C and H. So were that path's intermediates, and the reactants' complex and the deepest one where the potential binds them by over 34 kJ/mol, in one whole spin. That functional also gave the harmonic vibrations (by finite differences), the dipoles, the Mayer bond orders and the Hirshfeld charges, whose free atoms are spherical, spin-restricted Hartree–Fock ones.", "energies": "Single points on those structures in def2-TZVPD, with no counterpoise correction. ωB97M-V is the main method, and each molecule has the spin that is lowest in it. Open shells are unrestricted, and so is a singlet saddle, pair's complex or molecule with a partly filled d shell, where ωB97X-D3(BJ) finds that lower. Those states were tested for stability only in that functional, from which the others start. The d⁰ molecules of Cr, Ru and Os were tested too, unless a doubt says otherwise, but are taken as open shells only where all four functionals prefer that by 8 kJ/mol or more, since exact exchange favours it. Other singlet molecules are restricted and untested. r²SCAN has no exact exchange, and usually puts barriers too low. Spin–orbit coupling is left out, but for the levels of free O, OH and halogen atoms, which are from separate first-order PBE0 runs in our DFT code.", "CCSD(T)": "On restricted Hartree–Fock orbitals with a frozen core, in def2-TZVPP, plus MP2's change on going to def2-QZVPP. It isn't extrapolated to a complete basis. Transition metals' outer s and p shells, and the d shells of Ga to Br and In to I, are correlated in these valence bases with no counterpoise correction, which overbinds their saddles and complexes (by up to 26 kJ/mol, or 39%, in a few tests in MP2).", "thermal_terms": "Ideal gases at 1 bar, of rigid rotors with unscaled harmonic vibrations, each in one conformer. The entropy of modes under about 100 cm⁻¹ is damped by Grimme's formula. All the methods share these terms."}, "known_errors": ["Against measurements on small molecules, ωB97M-V missed three of our five marks. Its reaction enthalpies are off by 7 kJ/mol on average (8%) in 27 cases with no transition metal, which passed, and by 20 (24%) in 14 with one, which missed. Its 16 rates of abstraction are off threefold on average, which passed. Its 12 other rates are off twentyfold, and their changes between like cases by 106%, which missed. The worst are its only two of transition metals: Ti(NMe2)4 with NH3 is ten million times too slow, for no known reason, and Fe(CO)4 with H2, which changes spin, 20,000 times too fast. Its 20 activation energies are off by 7 kJ/mol (42%), which missed. In that order CCSD(T), which lacks that Ti case, is off by 6%, 16%, elevenfold, eightfold and 21%. Four more cases have no calculated rate. Nearly all the rates are of silanes and germanes, and none is of Mo, W, Ru, Rh or Ir, nor of an exchange between centres, a silylation, an addition to an oxo or a transfer of O.", "In 47 random cases with a rate, most of them small, a separate search from other random starts gave one over ten times higher in 1 (2%), by 300,000 times, and over ten times lower in 2.", "DFT refines only the potential's lowest saddle for a stage, unless that fails. "], "molecules": {"Ni(CO)3": {"spin": "singlet", "charges_e": ["Ni -0.04"], "dipole_D": 0.0, "symmetry_number": 6}, "NH3": {"spin": "singlet", "reacting_bonds": ["N–H 1.01 Å, order 1.00"], "charges_e": ["N -0.33"], "dipole_D": 1.7, "symmetry_number": 3}, "NiH(NH2)(CO)3": {"spin": "singlet", "reacting_bonds": ["Ni–N 1.94 Å, order 0.84", "Ni–H 1.47 Å, order 0.73"], "charges_e": ["Ni +0.02"], "dipole_D": 1.56, "symmetry_number": 1}}, "the_parted_bond_in_the_product": "N–H 3.41 Å, order 0.09", "reaction_enthalpy_at_298_K_kJ_mol": {"ωB97M-V": 144.5, "PW6B95-D3(BJ)": 155.6, "PBE0-D3(BJ)": 151.0, "r²SCAN-D4": 131.8, "CCSD(T)": 127.6, "range": "28.0 kJ/mol, 20% of their mean size", "signs": "agree"}, "of_which_zero_point_kJ_mol": -1.9, "reaction_entropy_at_298_K_J_mol_K": -132.2, "ωB97M-V_reaction_free_energy_at_1_bar_kJ_mol": {"100 °C": 194.0, "200 °C": 207.4, "300 °C": 220.6, "400 °C": 233.5}, "paths": [{"whole_spin": "singlet", "tries": 328, "path": "None was found, which doesn't show that the reaction is slow.", "lowest_complexes_found": [{"what": "the reactants' complex", "enthalpy_over_the_free_reactants_at_298_K_kJ_mol": {"ωB97M-V": -51.7, "PW6B95-D3(BJ)": -47.4, "PBE0-D3(BJ)": -58.2, "r²SCAN-D4": -76.2, "range": "28.8 kJ/mol, 49% of their mean size", "signs": "agree"}, "entropy_at_298_K_J_mol_K": -135.2, "parting": ["N–H 1.01 Å, order 0.99"], "forming": ["Ni–N 2.13 Å, order 0.28", "Ni–H 2.67 Å, order 0.00"], "charge_on_the_first_reactants_atoms_e": -0.23}]}], "doubts": ["Some of these results are doubtful; see the notes after them."], "notes_on_the_results": {"doubts": ["CCSD(T) is unsure for NiH(NH2)(CO)3, whose T1 diagnostic is 0.051.", "In ωB97X-D3(BJ) NiH(NH2)(CO)3 has a singlet form at least 223 kJ/mol lower, in which a new H–N bond has formed and a ligand has left the Ni, so it may not last."]}, "run_times": ["search over shapes, conformers and spins, with the learned potential OrbMol-v2, 3 runs (4 to 11 atoms): 12 to 67 s each on 4 vCPUs (AMD EPYC).", "ωB97X-D3(BJ) relaxations and vibrations, and single points in four functionals, in PySCF, 2 runs (7 to 11 atoms): 214 to 1,377 s each on 8 vCPUs (Intel Xeon).", "ωB97X-D3(BJ) relaxations and vibrations, and single points in four functionals, in PySCF (4 atoms): 16 s on 4 vCPUs (AMD EPYC).", "search for a reaction's path, with the learned potential OrbMol-v2, 3 runs (11 atoms): 180 to 422 s each on 16 vCPUs (AMD EPYC, Intel Xeon).", "ωB97X-D3(BJ) relaxation of a complex, its vibrations, and single points in four functionals, in PySCF (11 atoms): 682 s on 8 vCPUs (Intel Xeon).", "CCSD(T) in a triple-zeta basis, and MP2 in that and a quadruple-zeta one, in PySCF, 2 runs (7 to 11 atoms): 718 to 2,465 s each on 16 vCPUs (AMD EPYC).", "CCSD(T) in a triple-zeta basis, and MP2 in that and a quadruple-zeta one, in PySCF (4 atoms): 8 s on 4 vCPUs (AMD EPYC)."]}